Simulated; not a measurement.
{"material": "Cm AlGa₃N₄(010) [wurtzite (11-20)] on Fm-3m CaO(100)", "family": "junctions of semiconductors and insulators", "design": {"substrate": "CaO", "film": "AlGa3N4", "fit": 1}, "method": "One abrupt interface between two stoichiometric slabs in vacuum, at 0 K, with the film strained to the substrate. Indices are on the axes of each space group's standard setting. Each crystal was relaxed beforehand in r²SCAN+rVV10 in VASP. The learned potential PET-MAD ranked its faces and endings, and with D3 chose the arrangement, and but for magnetic metals and some other magnets set the film's thinning and inner displacements and each slab's far face, which DFT holds as they are. r²SCAN+rVV10 in our DFT code (PAW, 480 eV, dipole correction) relaxed up to 6 Å on each side of the interface, and the same atoms of each slab alone, for up to three pairs of endings. The values are those of the pair with the highest work of separation less the cost of its two cuts, which is the potential's less what the bare slabs gain in DFT. Band edges are those of the unstrained bulk crystals in HSE06, plus any spin–orbit shift from r²SCAN in VASP, lined up by the atoms' potentials in each slab's middle, and followed to the interface along any field there.", "check_against_measurements": {"summary": "The valence offsets were compared with published measurements on 103 pairs, whatever face was measured, and the conduction offsets on 40, many of them derived from measured gaps. They were 0.91 and 0.93 eV off (root mean square). Half of the valence offsets were within 0.38 eV, but 19 missed by over 1 eV, and the worst by 3.9 eV. Sorted afterwards, those with a face that is said to be made neutral by a partly filled plane, or with a warning of a field, did no better than predicting no change, and those with a gap of over 6 eV were about 1.2 eV off. The work and the dipole are unchecked. About a fifth of the library was added after this comparison: most of its magnets, ordered alloys and semimetals, every crystal of over 24 atoms, and those with Pr, Nd or a noble gas.", "properties": {"valence offset": {"bar": "missed, with a mean error in a change of 0.92 eV, against a bar of 0.35 and 1.76 for predicting no change", "least_change_taken_as_resolved": "0.95 eV"}, "conduction offset": {"bar": "missed, with a mean error in a change of 0.70 eV, against a bar of 0.35 and 1.42 for predicting no change", "least_change_taken_as_resolved": "0.95 eV"}}}, "known_limit": "Our DFT code often warns that a k-mesh, which is shifted off Γ, lacks the crystal's symmetry. For 107 bulk crystals with that warning, the HSE06 gaps were within 0.1 eV of VASP's. Its effect on the slabs is untested.", "warnings": ["AlGa₃N₄ is a small ordered cell, which stands for a crystal whose mixed atoms are usually disordered. Its gap and band edges may differ from a random one's by a few tenths of an eV.", "Nothing tests how far the two crystals would react in time, or whether this interface could be grown. Other faces, endings or oxygen contents can give very different values."], "substrate": {"formula": "CaO", "space_group": "Fm-3m", "lattice_lengths_A": [4.793, 4.793, 4.793], "face": "(100)", "cells_in_the_ending": 1, "outer_planes_before_relaxing": "CaO, CaO at 2.4 Å", "on_the_relaxed_bare_face": "each element's outermost atom lies at a depth of 0.0 Å for Ca and 0.0 Å for O", "hse06_gap_eV": 5.31, "r2scan_rvv10_gap_without_spin_orbit_coupling_eV": 4.16, "spin_orbit_coupling_included": false, "bare_ionisation_energy_eV": 5.2, "bare_electron_affinity_eV": -0.12}, "film": {"formula": "AlGa3N4", "space_group": "Cm", "lattice_lengths_A": [11.642, 3.161, 5.475], "face": "(010)", "cells_in_the_ending": 1, "outer_planes_before_relaxing": "AlGa₃N₄, AlGa₃N₄ at 1.6 Å", "on_the_relaxed_bare_face": "each element's outermost atom lies at a depth of 0.0 Å for N, 0.2 Å for Ga and 0.3 Å for Al", "note": "The lattice lengths are the unstrained crystal's, and the bare levels the strained film's.", "hse06_gap_eV": 3.73, "r2scan_rvv10_gap_without_spin_orbit_coupling_eV": 2.87, "spin_orbit_coupling_included": true, "bare_ionisation_energy_eV": 6.73, "bare_electron_affinity_eV": 3.0}, "fit": "2 cells of AlGa₃N₄(010) on 10 of CaO(100), with [001] along [01-2], in 114.9 Å² and 352 atoms; the film is strained by +4.3% and −2.1% in the plane and −0.1% along its normal", "values": {"valence_offset_eV": 0.68, "conduction_offset_eV": -0.89, "work_of_separation_J_per_m2": 0.9, "shortest_distance_across_A": 1.84, "interface_dipole_eV": 2.22, "alignment": "straddling (type I), with the lower conduction edge in AlGa₃N₄ and the higher valence edge in AlGa₃N₄"}, "standard_errors": {}, "definitions": {"valence_offset_eV": "The film's valence edge less the substrate's.", "conduction_offset_eV": "The film's conduction edge less the substrate's.", "work_of_separation_J_per_m2": "The energy to part the interface into two relaxed slabs, with the film still strained.", "shortest_distance_across_A": "The shortest distance between an atom of the substrate and one of the film.", "interface_dipole_eV": "How far joining raises the film's levels against the substrate's, from where a common vacuum level puts them."}, "search": ["the learned potential PET-MAD, with D3's dispersion, relaxed 32 placings, and has a work of separation of 0.96 J/m² for this one", "CaO ends, before relaxing and in one cell of its face, in CaO, CaO at 2.4 Å", "AlGa₃N₄ ends, before relaxing and in one cell of its face, in AlGa₃N₄, AlGa₃N₄ at 1.6 Å", "AlGa₃N₄'s indices are on its ordered cell's axes, and its (010) is the (11-20) face of its parent wurtzite"], "other_endings": [], "bonding": "shortest distance across 1.84 Å (Al–O, the film's atom first); contacts within 1.17 times their covalent radii and 0.7 Å of both atoms' shortest: Al–O 0.9 per nm² at 1.84 Å, Ga–O 2.6 per nm² at 1.98–2.05 Å, N–Ca 5.2 per nm² at 2.46–2.79 Å, Ga–Ca 2.6 per nm² at 2.93–3.00 Å, Al–Ca 0.9 per nm² at 3.04 Å", "structure": {"cell_A": [[3.389, 10.168, 0.0], [-10.168, 3.389, 0.0], [0.0, 0.0, 50.4]], "symbols": "Ca O Ca O Ca O Ca O Ca O Ca O Ca O Ca O Ca O Ca O Ca O Ca O Ca O Ca O Ca O Ca O Ca O Ca O Ca O Ca O Ca O Ca O Ca O Ca O Ca O Ca O Ca O Ca O Ca O Ca O Ca O Ca O Ca O Ca O Ca O Ca O Ca O Ca O Ca O Ca O Ca O Ca O Ca O Ca O Ca O Ca O Ca O Ca O Ca O Ca O Ca O Ca O Ca O Ca O Ca O Ca O Ca O Ca O Ca O Ca O Ca O Ca O Ca O Ca O Ca O Ca O Ca O Ca O Ca O Ca O Ca O Ca O Ca O Ca O Ca O Ca O Ca O Ca O Ca O Ca O Ga Ga Ga Al N N N N Ga Ga Ga Al N N N N Ga Ga Ga Al N N N N Ga Ga Ga Al N N N N Ga Ga Ga Al N N N N Ga Ga Ga Al N N N N Ga Ga Ga Al N N N N Ga Ga Ga Al N N N N Ga Ga Ga Al N N N N Ga Ga Ga Al N N N N Ga Ga Ga Al N N N N Ga Ga Ga Al N N N N Ga Ga Ga Al N N N N Ga Ga Ga Al N N N N Ga Ga Ga Al N N N N Ga Ga Ga Al N N N N Ga Ga Ga Al N N N N Ga Ga Ga Al N N N N Ga Ga Ga Al N N N N Ga Ga Ga Al N N N N Ga Ga Ga Al N N N N Ga Ga Ga Al N N N N Ga Ga Ga Al N N N N Ga Ga Ga Al N N N N", "substrate_atoms": 160, "positions_from_the_learned_potential_A": [[-5.08, 5.08, 6.96], [-6.78, 3.39, 6.99], [-6.78, 3.39, 9.32], [-5.08, 5.08, 9.33], [-5.08, 5.08, 11.71], [-6.78, 3.39, 11.71], [-6.78, 3.39, 14.11], [-5.08, 5.08, 14.11], [-5.08, 5.08, 16.51], [-6.78, 3.39, 16.51], [-6.78, 3.39, 18.9], [-5.08, 5.08, 18.9], [-5.1, 5.1, 21.31], [-6.74, 3.43, 21.3], [-6.69, 3.2, 23.85], [-5.07, 5.26, 24.06], [-5.08, 8.47, 6.96], [-6.78, 6.78, 6.99], [-6.78, 6.78, 9.32], [-5.08, 8.47, 9.33], [-5.08, 8.47, 11.71], [-6.78, 6.78, 11.71], [-6.78, 6.78, 14.11], [-5.08, 8.47, 14.11], [-5.08, 8.47, 16.51], [-6.78, 6.78, 16.51], [-6.78, 6.78, 18.9], [-5.08, 8.47, 18.9], [-5.11, 8.46, 21.27], [-6.79, 6.73, 21.29], [-6.85, 6.91, 23.81], [-5.17, 8.53, 23.48], [-5.08, 11.86, 6.96], [-6.78, 10.16, 6.99], [-6.78, 10.17, 9.32], [-5.08, 11.86, 9.33], [-5.08, 11.86, 11.71], [-6.78, 10.17, 11.71], [-6.78, 10.17, 14.11], [-5.08, 11.86, 14.11], [-5.08, 11.86, 16.51], [-6.78, 10.17, 16.51], [-6.78, 10.17, 18.9], [-5.08, 11.86, 18.9], [-5.07, 11.9, 21.27], [-6.82, 10.24, 21.29], [-6.66, 10.28, 23.67], [-4.99, 11.85, 23.46], [-1.69, 5.08, 6.96], [-3.39, 3.39, 6.99], [-3.39, 3.39, 9.32], [-1.7, 5.08, 9.33], [-1.69, 5.08, 11.71], [-3.39, 3.39, 11.71], [-3.39, 3.39, 14.11], [-1.69, 5.08, 14.11], [-1.69, 5.08, 16.51], [-3.39, 3.39, 16.51], [-3.39, 3.39, 18.9], [-1.69, 5.08, 18.9], [-1.69, 5.12, 21.27], [-3.42, 3.45, 21.28], [-3.28, 3.49, 23.66], [-1.62, 5.08, 23.46], [-1.69, 8.47, 6.96], [-3.39, 6.78, 6.99], [-3.39, 6.78, 9.32], [-1.7, 8.47, 9.33], [-1.69, 8.47, 11.71], [-3.39, 6.78, 11.71], [-3.39, 6.78, 14.11], [-1.69, 8.47, 14.11], [-1.69, 8.47, 16.51], [-3.39, 6.78, 16.51], [-3.39, 6.78, 18.9], [-1.69, 8.47, 18.9], [-1.67, 8.44, 21.34], [-3.41, 6.79, 21.32], [-3.46, 6.85, 23.78], [-1.68, 8.27, 23.9], [-1.69, 11.86, 6.96], [-3.39, 10.16, 6.99], [-3.39, 10.17, 9.32], [-1.7, 11.86, 9.33], [-1.69, 11.86, 11.71], [-3.39, 10.17, 11.71], [-3.39, 10.17, 14.11], [-1.69, 11.86, 14.11], [-5.08, 1.69, 16.51], [-3.39, 10.17, 16.51], [-3.39, 10.17, 18.9], [-1.69, 11.86, 18.9], [-5.07, 1.69, 21.29], [-3.36, 10.12, 21.26], [-3.44, 10.13, 23.56], [-1.72, 11.78, 23.51], [-8.47, 5.08, 6.96], [-6.78, 13.55, 6.99], [-6.78, 13.56, 9.32], [-8.47, 5.08, 9.33], [-8.47, 5.08, 11.71], [-10.17, 3.39, 11.71], [-10.17, 3.39, 14.11], [-8.47, 5.08, 14.11], [-8.47, 5.08, 16.51], [-10.17, 3.39, 16.51], [0.0, 0.0, 18.9], [-8.47, 5.08, 18.9], [-8.44, 5.05, 21.34], [3.37, 10.17, 21.32], [-0.06, 0.09, 23.78], [-8.44, 4.87, 23.9], [-8.47, 8.47, 6.96], [-0.0, 3.39, 6.99], [0.0, 3.39, 9.32], [1.69, 5.08, 9.33], [1.69, 5.08, 11.71], [0.0, 3.39, 11.71], [0.0, 3.39, 14.11], [1.69, 5.08, 14.11], [1.69, 5.08, 16.51], [0.0, 3.39, 16.51], [0.0, 3.39, 18.9], [1.69, 5.08, 18.9], [-8.46, 8.47, 21.29], [0.03, 3.34, 21.27], [-0.07, 3.34, 23.58], [1.65, 5.0, 23.51], [1.7, 8.47, 6.96], [-0.0, 6.78, 6.99], [0.0, 6.78, 9.32], [1.69, 8.47, 9.33], [1.69, 8.47, 11.71], [0.0, 6.78, 11.71], [0.0, 6.78, 14.11], [1.69, 8.47, 14.11], [1.69, 8.47, 16.51], [0.0, 6.78, 16.51], [-0.0, 6.78, 18.9], [1.69, 8.47, 18.9], [1.68, 8.49, 21.28], [0.04, 6.83, 21.31], [0.07, 6.58, 23.85], [1.73, 8.7, 24.2], [-1.69, 1.69, 6.96], [-0.0, 10.16, 6.99], [0.0, 10.17, 9.32], [-1.7, 1.69, 9.33], [-1.69, 1.69, 11.71], [0.0, 10.17, 11.71], [0.0, 10.17, 14.11], [-1.69, 1.69, 14.11], [-1.69, 1.69, 16.51], [0.0, 10.17, 16.51], [-0.0, 10.17, 18.9], [-1.69, 1.69, 18.9], [-1.72, 1.68, 21.26], [-0.01, 10.11, 21.29], [-0.07, 10.3, 23.83], [-1.78, 1.75, 23.47], [-6.09, 12.35, 43.21], [-1.41, 0.99, 43.2], [-1.0, 10.63, 43.21], [-6.47, 2.66, 43.18], [2.28, 9.34, 43.34], [-3.07, 1.75, 43.44], [-2.78, 11.06, 43.4], [-8.1, 3.38, 43.39], [-1.79, 7.91, 41.9], [-3.76, 10.41, 41.89], [-8.55, 4.5, 41.89], [1.34, 8.71, 41.87], [-5.4, 3.39, 41.84], [-5.64, 11.06, 41.86], [1.42, 6.84, 41.85], [-0.5, 9.35, 41.86], [-6.03, 12.13, 40.25], [-1.23, 1.1, 40.25], [-0.94, 10.42, 40.25], [-6.3, 2.79, 40.24], [2.21, 9.32, 40.26], [-3.1, 1.76, 40.28], [-2.83, 11.07, 40.27], [-8.14, 3.43, 40.27], [-1.79, 7.89, 38.69], [-3.76, 10.42, 38.69], [-8.56, 4.48, 38.69], [1.33, 8.72, 38.69], [-5.4, 3.38, 38.69], [-5.64, 11.06, 38.69], [1.41, 6.83, 38.69], [-0.51, 9.35, 38.69], [-6.03, 12.12, 37.11], [-1.22, 1.1, 37.11], [-0.94, 10.41, 37.11], [-6.29, 2.79, 37.11], [2.22, 9.32, 37.11], [-3.1, 1.74, 37.11], [-2.82, 11.07, 37.11], [-8.14, 3.42, 37.11], [-1.79, 7.89, 35.53], [-3.76, 10.42, 35.53], [-8.56, 4.48, 35.53], [1.33, 8.72, 35.53], [-5.4, 3.38, 35.53], [-5.64, 11.06, 35.53], [1.41, 6.83, 35.53], [-0.51, 9.35, 35.53], [-6.03, 12.12, 33.96], [-1.22, 1.1, 33.96], [-0.94, 10.41, 33.96], [-6.29, 2.79, 33.96], [2.22, 9.32, 33.96], [-3.1, 1.74, 33.96], [-2.82, 11.07, 33.96], [-8.14, 3.42, 33.96], [-1.79, 7.89, 32.38], [-3.76, 10.42, 32.38], [-8.56, 4.48, 32.38], [1.33, 8.72, 32.38], [-5.4, 3.38, 32.38], [-5.64, 11.06, 32.38], [1.41, 6.83, 32.38], [-0.51, 9.35, 32.38], [-6.04, 12.14, 30.8], [-1.22, 1.09, 30.8], [-0.93, 10.4, 30.81], [-6.3, 2.8, 30.81], [2.21, 9.31, 30.78], [-3.09, 1.73, 30.83], [-2.81, 11.08, 30.82], [-8.14, 3.42, 30.78], [-1.8, 7.88, 29.18], [-3.77, 10.42, 29.3], [-8.57, 4.48, 29.18], [1.33, 8.72, 29.19], [-5.42, 3.39, 29.23], [-5.64, 11.09, 29.21], [1.41, 6.83, 29.23], [-0.51, 9.33, 29.24], [-6.04, 12.19, 27.59], [-1.19, 1.04, 27.6], [-0.91, 10.39, 27.66], [-6.35, 2.8, 27.65], [2.23, 9.29, 27.57], [-3.08, 1.69, 27.75], [-2.83, 11.09, 27.69], [-8.16, 3.48, 27.5], [-1.77, 8.23, 25.96], [-4.05, 10.29, 26.49], [-8.55, 4.84, 25.96], [1.3, 8.62, 26.0], [-5.42, 3.35, 26.15], [-5.74, 10.96, 26.12], [1.37, 6.76, 26.12], [-0.37, 9.45, 26.11], [-7.79, 7.26, 43.21], [0.28, 6.07, 43.2], [-2.7, 5.55, 43.21], [-4.77, 7.74, 43.18], [0.58, 4.25, 43.34], [-1.38, 6.83, 43.44], [-4.47, 5.98, 43.4], [-6.4, 8.47, 43.39], [-3.48, 2.82, 41.9], [-5.46, 5.33, 41.89], [-6.85, 9.58, 41.89], [-0.36, 3.63, 41.87], [-3.71, 8.48, 41.84], [-7.33, 5.98, 41.86], [-0.27, 1.76, 41.85], [-2.2, 4.27, 41.86], [-7.73, 7.04, 40.25], [0.47, 6.18, 40.25], [-2.63, 5.34, 40.25], [-4.61, 7.87, 40.24], [0.52, 4.23, 40.26], [-1.41, 6.84, 40.28], [-4.52, 5.98, 40.27], [-6.45, 8.51, 40.27], [-3.48, 2.8, 38.69], [-5.46, 5.33, 38.69], [-6.87, 9.57, 38.69], [-0.36, 3.64, 38.69], [-3.71, 8.47, 38.69], [-7.34, 5.98, 38.69], [-0.28, 1.75, 38.69], [-2.21, 4.27, 38.69], [-7.72, 7.04, 37.11], [0.47, 6.18, 37.11], [-2.63, 5.33, 37.11], [-4.6, 7.88, 37.11], [0.53, 4.23, 37.11], [-1.4, 6.83, 37.11], [-4.52, 5.99, 37.11], [-6.44, 8.51, 37.11], [-3.48, 2.8, 35.53], [-5.46, 5.33, 35.53], [-6.87, 9.57, 35.53], [-0.36, 3.64, 35.53], [-3.71, 8.47, 35.53], [-7.34, 5.98, 35.53], [-0.28, 1.75, 35.53], [-2.21, 4.27, 35.53], [-7.72, 7.04, 33.96], [0.47, 6.18, 33.96], [-2.63, 5.33, 33.96], [-4.6, 7.88, 33.96], [0.53, 4.23, 33.96], [-1.4, 6.83, 33.96], [-4.52, 5.99, 33.96], [-6.44, 8.51, 33.96], [-3.48, 2.8, 32.38], [-5.46, 5.33, 32.38], [-6.87, 9.57, 32.38], [-0.36, 3.64, 32.38], [-3.71, 8.47, 32.38], [-7.34, 5.98, 32.38], [-0.28, 1.75, 32.38], [-2.21, 4.27, 32.38], [-7.72, 7.03, 30.81], [0.47, 6.2, 30.81], [-2.63, 5.34, 30.81], [-4.6, 7.86, 30.81], [0.53, 4.24, 30.83], [-1.41, 6.83, 30.77], [-4.52, 5.98, 30.78], [-6.44, 8.49, 30.83], [-3.49, 2.82, 29.31], [-5.45, 5.33, 29.2], [-6.86, 9.59, 29.31], [-0.37, 3.64, 29.31], [-3.72, 8.46, 29.23], [-7.34, 5.97, 29.24], [-0.29, 1.74, 29.22], [-2.21, 4.29, 29.22], [-7.7, 7.02, 27.67], [0.41, 6.19, 27.64], [-2.63, 5.39, 27.59], [-4.57, 7.83, 27.63], [0.51, 4.24, 27.73], [-1.43, 6.88, 27.5], [-4.5, 5.97, 27.57], [-6.42, 8.46, 27.75], [-3.66, 2.94, 26.51], [-5.5, 5.25, 26.01], [-7.06, 9.7, 26.52], [-0.65, 3.46, 26.55], [-3.64, 8.51, 26.13], [-7.2, 6.12, 26.09], [-0.24, 1.78, 26.06], [-2.28, 4.14, 26.15]], "relaxed_positions_A": [[-5.08, 5.08, 6.96], [-6.78, 3.39, 6.99], [-6.78, 3.39, 9.32], [-5.08, 5.08, 9.33], [-5.08, 5.08, 11.71], [-6.78, 3.39, 11.71], [-6.78, 3.39, 14.11], [-5.08, 5.08, 14.11], [-5.08, 5.08, 16.51], [-6.78, 3.39, 16.51], [-6.78, 3.39, 18.9], [-5.08, 5.08, 18.9], [-5.1, 5.1, 21.28], [-6.74, 3.43, 21.32], [-6.69, 3.21, 23.83], [-5.07, 5.26, 24.08], [-5.08, 8.47, 6.96], [-6.78, 6.78, 6.99], [-6.78, 6.78, 9.32], [-5.08, 8.47, 9.33], [-5.08, 8.47, 11.71], [-6.78, 6.78, 11.71], [-6.78, 6.78, 14.11], [-5.08, 8.47, 14.11], [-5.08, 8.47, 16.51], [-6.78, 6.78, 16.51], [-6.78, 6.78, 18.9], [-5.08, 8.47, 18.9], [-5.11, 8.46, 21.26], [-6.79, 6.72, 21.3], [-6.85, 6.89, 23.8], [-5.18, 8.52, 23.49], [-5.08, 11.86, 6.96], [-6.78, 10.16, 6.99], [-6.78, 10.17, 9.32], [-5.08, 11.86, 9.33], [-5.08, 11.86, 11.71], [-6.78, 10.17, 11.71], [-6.78, 10.17, 14.11], [-5.08, 11.86, 14.11], [-5.08, 11.86, 16.51], [-6.78, 10.17, 16.51], [-6.78, 10.17, 18.9], [-5.08, 11.86, 18.9], [-5.07, 11.89, 21.26], [-6.81, 10.23, 21.3], [-6.66, 10.27, 23.67], [-4.99, 11.86, 23.47], [-1.69, 5.08, 6.96], [-3.39, 3.39, 6.99], [-3.39, 3.39, 9.32], [-1.7, 5.08, 9.33], [-1.69, 5.08, 11.71], [-3.39, 3.39, 11.71], [-3.39, 3.39, 14.11], [-1.69, 5.08, 14.11], [-1.69, 5.08, 16.51], [-3.39, 3.39, 16.51], [-3.39, 3.39, 18.9], [-1.69, 5.08, 18.9], [-1.68, 5.11, 21.26], [-3.42, 3.45, 21.29], [-3.28, 3.48, 23.66], [-1.61, 5.08, 23.47], [-1.69, 8.47, 6.96], [-3.39, 6.78, 6.99], [-3.39, 6.78, 9.32], [-1.7, 8.47, 9.33], [-1.69, 8.47, 11.71], [-3.39, 6.78, 11.71], [-3.39, 6.78, 14.11], [-1.69, 8.47, 14.11], [-1.69, 8.47, 16.51], [-3.39, 6.78, 16.51], [-3.39, 6.78, 18.9], [-1.69, 8.47, 18.9], [-1.67, 8.44, 21.32], [-3.41, 6.78, 21.33], [-3.46, 6.84, 23.76], [-1.68, 8.25, 23.93], [-1.69, 11.86, 6.96], [-3.39, 10.16, 6.99], [-3.39, 10.17, 9.32], [-1.7, 11.86, 9.33], [-1.69, 11.86, 11.71], [-3.39, 10.17, 11.71], [-3.39, 10.17, 14.11], [-1.69, 11.86, 14.11], [-5.08, 1.69, 16.51], [-3.39, 10.17, 16.51], [-3.39, 10.17, 18.9], [-1.69, 11.86, 18.9], [-5.07, 1.69, 21.29], [-3.36, 10.11, 21.27], [-3.44, 10.13, 23.57], [-1.72, 11.78, 23.53], [-8.47, 5.08, 6.96], [-6.78, 13.55, 6.99], [-6.78, 13.56, 9.32], [-8.47, 5.08, 9.33], [-8.47, 5.08, 11.71], [-10.17, 3.39, 11.71], [-10.17, 3.39, 14.11], [-8.47, 5.08, 14.11], [-8.47, 5.08, 16.51], [-10.17, 3.39, 16.51], [0.0, 0.0, 18.9], [-8.47, 5.08, 18.9], [-8.44, 5.05, 21.32], [3.37, 10.17, 21.33], [-0.06, 0.08, 23.76], [-8.44, 4.86, 23.92], [-8.47, 8.47, 6.96], [-0.0, 3.39, 6.99], [0.0, 3.39, 9.32], [1.69, 5.08, 9.33], [1.69, 5.08, 11.71], [0.0, 3.39, 11.71], [0.0, 3.39, 14.11], [1.69, 5.08, 14.11], [1.69, 5.08, 16.51], [0.0, 3.39, 16.51], [0.0, 3.39, 18.9], [1.69, 5.08, 18.9], [-8.46, 8.47, 21.29], [0.03, 3.33, 21.27], [-0.06, 3.34, 23.57], [1.65, 5.0, 23.53], [1.7, 8.47, 6.96], [-0.0, 6.78, 6.99], [0.0, 6.78, 9.32], [1.69, 8.47, 9.33], [1.69, 8.47, 11.71], [0.0, 6.78, 11.71], [0.0, 6.78, 14.11], [1.69, 8.47, 14.11], [1.69, 8.47, 16.51], [0.0, 6.78, 16.51], [0.0, 6.78, 18.9], [1.69, 8.47, 18.9], [1.68, 8.49, 21.25], [0.04, 6.82, 21.32], [0.07, 6.58, 23.83], [1.73, 8.7, 24.23], [-1.69, 1.69, 6.96], [-0.0, 10.16, 6.99], [0.0, 10.17, 9.32], [-1.7, 1.69, 9.33], [-1.69, 1.69, 11.71], [0.0, 10.17, 11.71], [0.0, 10.17, 14.11], [-1.69, 1.69, 14.11], [-1.69, 1.69, 16.51], [0.0, 10.17, 16.51], [0.0, 10.17, 18.9], [-1.69, 1.69, 18.9], [-1.73, 1.68, 21.26], [-0.01, 10.11, 21.31], [-0.06, 10.28, 23.81], [-1.79, 1.74, 23.48], [-6.1, 12.35, 43.25], [-1.42, 1.0, 43.23], [-1.01, 10.64, 43.24], [-6.47, 2.67, 43.21], [2.27, 9.34, 43.38], [-3.08, 1.76, 43.48], [-2.78, 11.07, 43.43], [-8.1, 3.39, 43.43], [-1.79, 7.91, 41.93], [-3.77, 10.42, 41.92], [-8.55, 4.5, 41.93], [1.33, 8.72, 41.9], [-5.41, 3.4, 41.87], [-5.64, 11.07, 41.89], [1.42, 6.85, 41.88], [-0.51, 9.36, 41.89], [-6.04, 12.13, 40.28], [-1.23, 1.11, 40.28], [-0.94, 10.43, 40.28], [-6.31, 2.8, 40.27], [2.2, 9.32, 40.29], [-3.11, 1.76, 40.31], [-2.83, 11.07, 40.3], [-8.15, 3.43, 40.3], [-1.8, 7.89, 38.72], [-3.77, 10.42, 38.72], [-8.57, 4.49, 38.72], [1.33, 8.73, 38.72], [-5.41, 3.39, 38.72], [-5.65, 11.07, 38.72], [1.41, 6.84, 38.72], [-0.52, 9.36, 38.72], [-6.03, 12.13, 37.14], [-1.23, 1.1, 37.14], [-0.94, 10.42, 37.15], [-6.3, 2.8, 37.14], [2.21, 9.32, 37.14], [-3.11, 1.75, 37.14], [-2.83, 11.08, 37.14], [-8.14, 3.43, 37.15], [-1.8, 7.89, 35.57], [-3.77, 10.42, 35.57], [-8.57, 4.49, 35.57], [1.33, 8.73, 35.57], [-5.41, 3.39, 35.57], [-5.65, 11.07, 35.57], [1.41, 6.84, 35.57], [-0.52, 9.36, 35.57], [-6.03, 12.13, 33.99], [-1.23, 1.1, 33.99], [-0.94, 10.42, 33.99], [-6.3, 2.8, 33.99], [2.21, 9.32, 33.99], [-3.11, 1.75, 33.99], [-2.83, 11.08, 33.99], [-8.14, 3.43, 33.99], [-1.8, 7.89, 32.41], [-3.77, 10.42, 32.41], [-8.57, 4.49, 32.41], [1.33, 8.73, 32.41], [-5.41, 3.39, 32.41], [-5.65, 11.07, 32.41], [1.41, 6.84, 32.41], [-0.52, 9.36, 32.41], [-6.04, 12.14, 30.83], [-1.22, 1.1, 30.83], [-0.93, 10.41, 30.83], [-6.3, 2.81, 30.83], [2.21, 9.32, 30.82], [-3.1, 1.74, 30.86], [-2.81, 11.08, 30.85], [-8.15, 3.43, 30.81], [-1.81, 7.89, 29.2], [-3.77, 10.42, 29.32], [-8.57, 4.48, 29.2], [1.33, 8.73, 29.22], [-5.42, 3.4, 29.26], [-5.65, 11.1, 29.25], [1.41, 6.84, 29.26], [-0.52, 9.34, 29.27], [-6.04, 12.19, 27.61], [-1.2, 1.06, 27.62], [-0.91, 10.39, 27.67], [-6.35, 2.81, 27.67], [2.22, 9.31, 27.6], [-3.08, 1.7, 27.78], [-2.83, 11.09, 27.72], [-8.16, 3.48, 27.53], [-1.77, 8.24, 25.97], [-4.04, 10.31, 26.5], [-8.55, 4.84, 25.96], [1.3, 8.62, 26.01], [-5.42, 3.36, 26.18], [-5.74, 10.97, 26.14], [1.37, 6.76, 26.15], [-0.36, 9.46, 26.13], [-7.79, 7.27, 43.25], [0.28, 6.08, 43.23], [-2.7, 5.55, 43.24], [-4.78, 7.75, 43.21], [0.58, 4.26, 43.38], [-1.38, 6.84, 43.48], [-4.48, 5.99, 43.43], [-6.41, 8.48, 43.43], [-3.49, 2.83, 41.93], [-5.46, 5.33, 41.92], [-6.86, 9.59, 41.93], [-0.36, 3.63, 41.9], [-3.71, 8.49, 41.87], [-7.34, 5.98, 41.89], [-0.28, 1.76, 41.88], [-2.2, 4.27, 41.89], [-7.73, 7.05, 40.28], [0.46, 6.19, 40.28], [-2.64, 5.35, 40.28], [-4.61, 7.88, 40.27], [0.51, 4.24, 40.29], [-1.41, 6.85, 40.31], [-4.53, 5.99, 40.3], [-6.45, 8.52, 40.3], [-3.49, 2.81, 38.72], [-5.46, 5.34, 38.72], [-6.87, 9.57, 38.72], [-0.37, 3.65, 38.72], [-3.72, 8.48, 38.72], [-7.34, 5.99, 38.72], [-0.29, 1.76, 38.72], [-2.21, 4.28, 38.72], [-7.73, 7.05, 37.14], [0.47, 6.19, 37.14], [-2.64, 5.34, 37.15], [-4.6, 7.88, 37.14], [0.52, 4.24, 37.14], [-1.41, 6.83, 37.14], [-4.52, 5.99, 37.14], [-6.45, 8.51, 37.15], [-3.49, 2.81, 35.57], [-5.46, 5.34, 35.57], [-6.87, 9.57, 35.57], [-0.37, 3.65, 35.57], [-3.72, 8.48, 35.57], [-7.34, 5.99, 35.57], [-0.29, 1.76, 35.57], [-2.21, 4.28, 35.57], [-7.73, 7.05, 33.99], [0.47, 6.19, 33.99], [-2.64, 5.34, 33.99], [-4.6, 7.88, 33.99], [0.52, 4.24, 33.99], [-1.41, 6.83, 33.99], [-4.52, 5.99, 33.99], [-6.45, 8.51, 33.99], [-3.49, 2.81, 32.41], [-5.46, 5.34, 32.41], [-6.87, 9.57, 32.41], [-0.37, 3.65, 32.41], [-3.72, 8.48, 32.41], [-7.34, 5.99, 32.41], [-0.29, 1.76, 32.41], [-2.21, 4.28, 32.41], [-7.73, 7.03, 30.83], [0.46, 6.21, 30.83], [-2.64, 5.35, 30.83], [-4.6, 7.87, 30.83], [0.53, 4.25, 30.86], [-1.42, 6.84, 30.81], [-4.52, 5.99, 30.82], [-6.44, 8.5, 30.86], [-3.49, 2.83, 29.32], [-5.46, 5.35, 29.22], [-6.86, 9.59, 29.33], [-0.37, 3.64, 29.33], [-3.72, 8.47, 29.26], [-7.34, 5.97, 29.27], [-0.29, 1.75, 29.25], [-2.21, 4.3, 29.26], [-7.7, 7.03, 27.68], [0.4, 6.2, 27.67], [-2.64, 5.39, 27.62], [-4.57, 7.85, 27.65], [0.51, 4.25, 27.76], [-1.43, 6.89, 27.53], [-4.51, 5.98, 27.6], [-6.42, 8.47, 27.78], [-3.66, 2.94, 26.51], [-5.5, 5.26, 26.02], [-7.06, 9.7, 26.52], [-0.65, 3.49, 26.55], [-3.64, 8.53, 26.16], [-7.2, 6.13, 26.11], [-0.23, 1.8, 26.09], [-2.29, 4.15, 26.17]], "largest_force_eV_per_A": 0.071}, "run_times": ["structure search with the learned potential PET-MAD and D3 (352 atoms): 782 s on 16 vCPUs (AMD EPYC).", "r²SCAN+rVV10 potentials and edges of a bulk crystal in our DFT code, 2 runs (2 to 8 atoms): 4 to 8 s each on 16 vCPUs (AMD EPYC, Intel Xeon).", "HSE06 band edges of a bulk crystal in our DFT code, 2 runs (2 to 8 atoms): 9 to 14 s each on 16 vCPUs (AMD EPYC, Intel Xeon).", "r²SCAN+rVV10 relaxation of a slab in our DFT code, 3 runs (160 to 352 atoms): 98 to 1,998 s each on 16 vCPUs (AMD EPYC, Intel Xeon).", "r²SCAN+rVV10 single point of a slab in our DFT code, 3 runs (160 to 352 atoms): 38 to 421 s each on 16 vCPUs (AMD EPYC)."]}